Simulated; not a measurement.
{"property": "nucleation of a metal on a surface: a small cluster, flat against heaped", "metal": "Ir", "atoms": 6, "substrate": "bare GaN(10-10)", "series": ["Ir clusters on bare GaN(10-10), by the number of atoms", "Clusters of 6 atoms on bare GaN(10-10), by the metal", "Clusters of 6 Ir atoms, by the substrate"], "slab": "The slab was cut from the bulk crystal, with 4 bilayers and a bare, relaxed back. The lowest 2 are held. Its cell has 96 atoms.", "method": "Plane-wave PAW DFT, with a dipole correction, a 2×2 k-mesh and 0.03 eV of Gaussian smearing, from which the energies are extrapolated to none. r²SCAN+rVV10 (cutoff 570 eV) chose the structures. PBEsol (510 eV) and rev-vdW-DF2 (510 eV) relaxed those again wherever they give a value, with no wider search. All are on r²SCAN+rVV10's lattice. HSE06+D3(BJ) (510 eV) gives single points on r²SCAN+rVV10's structures. In the DFT code each final energy had a search for lower electronic states with collinear spins, which doesn't try every magnetic order. There is no spin–orbit, zero-point or thermal term, and no vibrations were calculated. The free atom is in each method's lowest state, which needn't be the real atom's.", "search": "The learned potentials PET-MAD-S v1.6.0 and PET-OMat-S v1.0.0 (with D3) and a third one relaxed 530 random, grown and altered starts, and any that split or came within 4.3 Å of its periodic image was dropped. r²SCAN+rVV10 at 450 eV on a 1×1 k-mesh shifted off Γ began to relax 25 of their low structures, and went on with 3, of which 3 had the full settings. A potential also chose some of the relaxations' steps, but every structure here ends on DFT's own forces (at most 0.06 eV/Å, or 0.08 in the other relaxed methods).", "definitions": "A cluster is heaped if an atom sits on top of others, or stands over 1.2 Å above one and clearly further from the slab, so an upright one counts. Any other is called flat, and can be tilted, puckered or even three-dimensional. Either may be a saddle. One under which a bond of the slab has parted counts apart, as reacted. Reactions, alloying and defects weren't searched for. But for their difference, the energies are of the lower of flat and heaped, and a positive binding is a gain.", "known_errors": "This method missed our own marks against measurements. In r²SCAN+rVV10, dimers' binding on metals had a median error of 47% (0.09 eV; always guessing the measured median gives 34%), too strong in 6 of 14, with the right sign in 10 of 11 changes over 0.1 eV. Lone atoms' binding, nearly all on metals, had a median error of 26% (0.53 eV; always guessing the measured median gives 15%), too strong in 21 of 26, with the right sign in 48 of 62 changes over 0.1 eV. Whether the flat cluster of six is the lower gave the observed wetting in 50 of 59 pairs, and wrongly said 'wets' in 9 and 'does not wet' in 0, while guessing that metals alone are wetted gets 50. No nitride, silica or passivated face was among these. A search of twice the effort from another seed, on 25 random pairs of this sort, ended over 0.1 eV lower for 8 of 129 structures and as much higher for 1 (by at most 1.2 eV, or 11% of that one's binding against free atoms). It found 6 forms that the first hadn't, and missed 3. With a denser mesh (and a metal one layer thicker) or a wider sheet, the binding per atom of 12 clusters of four against free atoms moved by at most 0.09 eV (2%). Heaped less flat moved by at most 0.11 eV (10% of its mean size), but for one case whose new search missed the lowest heap, by 2.0 eV.", "doubts": ["Some of these results are doubtful; see the notes after them."], "note": "Its flat form's atoms differ in height by 1.0 Å, so that form isn't a level layer.", "energies_eV": {"heaped less flat, for the whole cluster (positive if flat is lower)": {"r²SCAN+rVV10": 0.4, "rev-vdW-DF2": 0.25, "HSE06+D3(BJ)": 0.3}, "binding per atom, against lone adatoms": {"r²SCAN+rVV10": 1.82, "PBEsol": 2.11, "rev-vdW-DF2": 1.9, "HSE06+D3(BJ)": 1.59}, "binding of the last atom, against a lone adatom": {"r²SCAN+rVV10": 2.89, "PBEsol": 3.34, "rev-vdW-DF2": 3.14}, "energy per atom over the bulk metal": {"r²SCAN+rVV10": 1.98, "PBEsol": 2.06, "rev-vdW-DF2": 1.85}, "binding per atom, against free atoms": {"r²SCAN+rVV10": 5.6, "PBEsol": 6.31, "rev-vdW-DF2": 5.86, "HSE06+D3(BJ)": 5.15}, "binding against two clusters, of 4 and 2 atoms": {"r²SCAN+rVV10": 2.94, "PBEsol": 3.58, "rev-vdW-DF2": 3.21, "HSE06+D3(BJ)": 2.32}, "binding against two clusters, of 3 and 3 atoms": {"r²SCAN+rVV10": 2.66, "PBEsol": 3.03, "rev-vdW-DF2": 2.66}}, "agreement_on_the_sign": {"heaped less flat, for the whole cluster (positive if flat is lower)": "all 3 methods agree", "binding per atom, against lone adatoms": "all 4 methods agree"}, "changes_of_form": ["In PBEsol the heaped cluster reacted with the surface."], "reacted_over_the_lowest_intact_in_r²SCAN+rVV10_eV": -0.46, "structures_in_r²SCAN+rVV10": {"surface_cell_ang": [[10.85, 0.0], [-4.94, 9.09]], "flat": {"shape": "three-dimensional", "raised_atoms": 0, "distances_between_neighbours_ang": [2.35, 2.36, 2.37, 2.48, 2.48, 2.51, 2.51], "each_atom's_nearest_in_the_slab_ang": ["Ga 2.64", "Ga 2.64", "N 2.05", "N 2.05", "N 1.96", "N 1.96"], "heights_over_the_clean_slab's_highest_atom_but_H_ang": [2.6, 2.6, 1.65, 1.64, 1.6, 1.6], "largest_move_of_a_slab_atom_but_H_ang": 0.58, "bader_charge_e": -0.08, "atoms'_Hirshfeld_moments_muB": [0.7, 0.7, 0.3, 0.3, 0.0, 0.0], "moment_of_the_cell_muB": 2.0, "highest_filled_and_lowest_empty_level_on_the_mesh_from_the_vacuum_eV": [-5.16, -4.7], "binding_within_the_cluster_lifted_off_and_frozen_eV": 22.11, "binding_of_that_frozen_cluster_to_the_slab_eV": 11.47, "distance_to_its_periodic_image_ang": 5.8, "atoms_from_its_middle_ang": ["Ir 1.03 0.56 0.65", "Ir -1.03 -0.57 0.65", "Ir 0.06 -2.58 -0.30", "Ir 2.13 -1.45 -0.30", "Ir -0.05 2.58 -0.35", "Ir -2.14 1.45 -0.35"], "nearest_slab_atoms_ang": ["N -2.10 0.60 -2.11", "N 0.65 2.08 -2.11", "N 0.36 -4.00 -1.75", "N 3.16 -2.48 -1.75", "Ga 1.55 0.34 -1.93", "Ga -1.13 -1.11 -1.93", "Ga -3.60 3.33 -1.71", "Ga -0.83 4.83 -1.71", "Ga 1.44 -2.66 -2.79", "Ga -1.07 1.97 -3.01", "N 0.50 -0.93 -2.97", "Ga -3.90 0.39 -2.82", "Ga 1.80 3.48 -2.82", "Ga -1.35 -4.17 -2.73", "Ga 4.24 -1.14 -2.73", "N -1.99 3.67 -2.84"]}, "heaped": {"shape": "three-dimensional", "raised_atoms": 2, "distances_between_neighbours_ang": [2.34, 2.37, 2.37, 2.38, 2.38, 2.42, 2.42], "each_atom's_nearest_in_the_slab_ang": ["N 2.04", "N 2.04", "Ga 3.38", "Ga 3.38", "N 2.09", "N 2.09"], "heights_over_the_clean_slab's_highest_atom_but_H_ang": [1.91, 1.91, 3.46, 3.46, 1.71, 1.71], "largest_move_of_a_slab_atom_but_H_ang": 0.47, "bader_charge_e": -0.06, "atoms'_Hirshfeld_moments_muB": [0.3, 0.3, 0.7, 0.7, 0.0, 0.0], "moment_of_the_cell_muB": 2.1, "work_function_eV": 4.55, "binding_within_the_cluster_lifted_off_and_frozen_eV": 22.46, "binding_of_that_frozen_cluster_to_the_slab_eV": 10.72, "distance_to_its_periodic_image_ang": 6.9, "atoms_from_its_middle_ang": ["Ir -1.88 0.98 -0.45", "Ir 0.20 2.11 -0.45", "Ir 1.05 0.52 1.10", "Ir -1.01 -0.60 1.10", "Ir -0.22 -2.07 -0.65", "Ir 1.86 -0.94 -0.65"], "nearest_slab_atoms_ang": ["N 0.31 2.77 -2.37", "N -2.50 1.25 -2.37", "N -0.01 -3.34 -2.30", "N 2.80 -1.81 -2.30", "Ga -1.43 -0.57 -2.26", "Ga 1.25 0.88 -2.26", "Ga 1.07 -1.97 -3.25", "Ga -1.37 2.51 -3.23", "N 0.15 -0.29 -3.37", "Ga -1.74 -3.53 -3.18", "Ga 3.91 -0.46 -3.18"]}, "reacted": {"shape": "three-dimensional", "distances_between_neighbours_ang": [2.37, 2.37, 2.38, 2.46, 2.48, 2.53, 2.58, 2.62], "each_atom's_nearest_in_the_slab_ang": ["Ga 2.99", "N 1.95", "Ga 2.64", "N 2.02", "N 2.04", "N 1.77"], "heights_over_the_clean_slab's_highest_atom_but_H_ang": [3.08, 1.51, 2.6, 1.67, 1.65, 1.13], "slab_bonds_parted": {"Ga–N": 4}, "largest_move_of_a_slab_atom_but_H_ang": 2.44, "bader_charge_e": -0.14, "atoms'_Hirshfeld_moments_muB": [1.0, 0.0, 0.5, 0.3, 0.3, 0.0], "moment_of_the_cell_muB": 2.0, "highest_filled_and_lowest_empty_level_on_the_mesh_from_the_vacuum_eV": [-5.03, -4.5], "distance_to_its_periodic_image_ang": 6.1, "atoms_from_its_middle_ang": ["Ir -1.19 -0.88 1.14", "Ir -1.57 0.97 -0.43", "Ir 0.69 0.68 0.66", "Ir -0.07 -2.44 -0.27", "Ir 1.91 -1.13 -0.29", "Ir 0.22 2.79 -0.81"], "nearest_slab_atoms_ang": ["N -0.22 4.47 -0.47", "N -2.81 1.90 -1.63", "N 0.26 -3.62 -1.87", "N 2.99 -1.91 -1.83", "Ga -1.13 -0.87 -1.86", "Ga -1.24 2.55 -2.76", "Ga 1.41 0.82 -1.88", "Ga 1.57 3.99 -2.65", "Ga 1.33 -2.20 -2.86", "N 0.40 -0.48 -2.96", "Ga -0.98 5.52 -1.88", "Ga -1.51 -3.70 -2.79", "Ga 4.09 -0.59 -2.77"]}}, "states_in_HSE06+D3(BJ)": {"flat": {"moment_of_the_cell_muB": 2.0, "highest_filled_and_lowest_empty_level_on_the_mesh_from_the_vacuum_eV": [-5.11, -4.31]}, "heaped": {"moment_of_the_cell_muB": 2.0, "highest_filled_and_lowest_empty_level_on_the_mesh_from_the_vacuum_eV": [-4.83, -4.14]}, "clean slab": {"band_edges_from_the_vacuum_on_a_2x2_mesh_through_Gamma_eV": [-6.27, -3.46]}, "D3's_part_of_heaped_less_flat_which_can_jump_with_coordination_eV": 0.29}, "lone_adatom": {"binding_against_the_free_atom_eV": {"r²SCAN+rVV10": 3.78, "PBEsol": 4.2, "rev-vdW-DF2": 3.96, "HSE06+D3(BJ)": 3.56}, "in_r²SCAN+rVV10": {"each_atom's_nearest_in_the_slab_ang": ["N 1.89"], "heights_over_the_clean_slab's_highest_atom_but_H_ang": [1.55], "largest_move_of_a_slab_atom_but_H_ang": 0.4, "bader_charge_e": -0.05, "atoms'_Hirshfeld_moments_muB": [0.9], "moment_of_the_cell_muB": 1.0, "highest_filled_and_lowest_empty_level_on_the_mesh_from_the_vacuum_eV": [-5.25, -3.99]}}, "free_atom's_unpaired_electrons": {"r²SCAN+rVV10": 3.0, "PBEsol": 3.0, "rev-vdW-DF2": 3.0, "HSE06+D3(BJ)": 3.0}, "bulk_metal_cohesive_energy_eV": {"r²SCAN+rVV10": 7.58, "PBEsol": 8.38, "rev-vdW-DF2": 7.71}, "clean_slab_in_r²SCAN+rVV10": {"band_edges_from_the_vacuum_on_a_2x2_mesh_through_Gamma_eV": [-5.87, -3.91]}, "other_runs": "Those of the lone adatom, the clean slab and the other references are in this pair's record of two atoms, and each smaller cluster's in its own.", "notes_on_the_results": {"doubts": ["With 4, 5 and 6 Ir a learned potential gave a lower structure that came too near its periodic image, such as an endless chain, so a larger cell may hold a lower and longer shape.", "With 6 Ir a reacted structure lies lower in r²SCAN+rVV10, so the intact ones that the energies use are only metastable.", "The program questioned the state or energy of the flat cluster in HSE06+D3(BJ) (unconfirmed_state) and the heaped cluster in HSE06+D3(BJ) (unconfirmed_state)."]}, "run_times": ["relaxations with a learned potential, and not DFT, 5 runs (102 atoms): 1 to 27 s each on one shared H100.", "search for a cluster's structures on the learned potential PET-MAD-S v1.6.0 (102 atoms): 775 s on 8 vCPUs (AMD EPYC).", "search for a cluster's structures on the learned potential PET-OMat-S v1.0.0 (102 atoms): 660 s on 8 vCPUs (AMD EPYC).", "r²SCAN+rVV10 points of a first look at a cluster, in the DFT code, 10 runs (102 atoms): 163 to 904 s each on 8 vCPUs (AMD EPYC, Intel Xeon).", "r²SCAN+rVV10 points of a first look at a cluster (first steps chosen on PET-MAD-S v1.6.0, corrected to them), in the DFT code, 9 runs (102 atoms): 185 to 643 s each on 8 vCPUs (AMD EPYC, Intel Xeon).", "r²SCAN+rVV10 points of a first look at a cluster (first steps chosen on PET-OMat-S v1.0.0, corrected to them), in the DFT code, 6 runs (102 atoms): 172 to 465 s each on 8 vCPUs (AMD EPYC, Intel Xeon).", "r²SCAN+rVV10 points that relax a cluster, in the DFT code, 2 runs (102 atoms): 80 to 199 s each on 8 vCPUs (AMD EPYC).", "r²SCAN+rVV10 points that relax a cluster (first steps chosen on PET-MAD-S v1.6.0, corrected to them), in the DFT code (102 atoms): 140 s on 8 vCPUs (AMD EPYC).", "r²SCAN+rVV10 points that relax a cluster, with the search for lower states, in the DFT code, 2 runs (102 atoms): 505 to 1,138 s each on 16 vCPUs (AMD EPYC, Intel Xeon).", "r²SCAN+rVV10 points that relax a cluster, with the search for lower states (first steps chosen on PET-MAD-S v1.6.0, corrected to them), in the DFT code (102 atoms): 595 s on 16 vCPUs (AMD EPYC).", "PBEsol points that relax a cluster, with the search for lower states, in the DFT code, 2 runs (102 atoms): 274 to 804 s each on 16 vCPUs (AMD EPYC).", "rev-vdW-DF2 points that relax a cluster, with the search for lower states, in the DFT code, 2 runs (102 atoms): 184 to 1,539 s each on 16 vCPUs (AMD EPYC, Intel Xeon).", "HSE06+D3(BJ) single point of a cluster on its slab, with the search for lower states, in the DFT code, 2 runs (102 atoms): 251 to 269 s each on one H200.", "r²SCAN+rVV10 single points of a cluster lifted off its slab, with the search for lower states, in the DFT code, 2 runs (6 atoms): 396 to 1,558 s each on 8 vCPUs (AMD EPYC, Intel Xeon)."]}